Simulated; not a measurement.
{"property": "nucleation of a metal on a surface: a small cluster, flat against heaped", "metal": "Re", "atoms": 2, "substrate": "Ag(111)", "series": ["Re clusters on Ag(111), by the number of atoms", "Clusters of 2 atoms on Ag(111), by the metal", "Clusters of 2 Re atoms, by the substrate"], "slab": "The slab was cut from the bulk crystal, and its lowest 32 atoms are held. Its cell has 64 atoms.", "method": "Plane-wave PAW DFT, with a dipole correction, a 3×3 k-mesh and 0.15 eV of Gaussian smearing, from which the energies are extrapolated to none. r²SCAN+rVV10 (cutoff 450 eV) chose the structures. RPBE (420 eV) and PBEsol (420 eV) relaxed those again wherever they give a value, with no wider search. Each of these has its own lattice constant. In the DFT code each final energy had a search for lower electronic states with collinear spins, which doesn't try every magnetic order. There is no spin–orbit, zero-point or thermal term, and no vibrations were calculated. The free atom is in each method's lowest state, which needn't be the real atom's.", "search": "The learned potentials PET-MAD-S v1.6.0 and PET-OMat-S v1.0.0 (with D3) relaxed 200 random, grown and altered starts, and any that split or came within 4.3 Å of its periodic image was dropped. r²SCAN+rVV10 at 450 eV on a 2×2 k-mesh shifted off Γ began to relax 8 of their low structures, and went on with 4, of which 2 had the full settings. A potential also chose some of the relaxations' steps, but every structure here ends on DFT's own forces (at most 0.06 eV/Å, or 0.08 in the other relaxed methods).", "definitions": "A cluster is heaped if an atom sits on top of others, or stands over 1.2 Å above one and clearly further from the slab, so an upright one counts. Any other is called flat, and can be tilted, puckered or even three-dimensional. Either may be a saddle. One under which a bond of the slab has parted counts apart, as reacted. Reactions, alloying and defects weren't searched for. But for their difference, the energies are of the lower of flat and heaped, and a positive binding is a gain.", "known_errors": "This method missed our own marks against measurements. In r²SCAN+rVV10, dimers' binding on metals had a median error of 47% (0.09 eV; always guessing the measured median gives 34%), too strong in 6 of 14, with the right sign in 10 of 11 changes over 0.1 eV. Lone atoms' binding, nearly all on metals, had a median error of 26% (0.53 eV; always guessing the measured median gives 15%), too strong in 21 of 26, with the right sign in 48 of 62 changes over 0.1 eV. Whether the flat cluster of six is the lower gave the observed wetting in 50 of 59 pairs, and wrongly said 'wets' in 9 and 'does not wet' in 0, while guessing that metals alone are wetted gets 50. No nitride, silica or passivated face was among these. A search of twice the effort from another seed, on 25 random pairs of this sort, ended over 0.1 eV lower for 8 of 129 structures and as much higher for 1 (by at most 1.2 eV, or 11% of that one's binding against free atoms). It found 6 forms that the first hadn't, and missed 3. With a denser mesh (and a metal one layer thicker) or a wider sheet, the binding per atom of 12 clusters of four against free atoms moved by at most 0.09 eV (2%). Heaped less flat moved by at most 0.11 eV (10% of its mean size), but for one case whose new search missed the lowest heap, by 2.0 eV.", "energies_eV": {"heaped less flat, for the whole cluster (positive if flat is lower)": {"r²SCAN+rVV10": 1.1, "RPBE": 0.65, "PBEsol": 1.18}, "binding per atom, against lone adatoms": {"r²SCAN+rVV10": 1.34, "RPBE": 1.49, "PBEsol": 1.85}, "binding of the last atom, against a lone adatom": {"r²SCAN+rVV10": 2.67, "RPBE": 2.97, "PBEsol": 3.69}, "energy per atom over the bulk metal": {"r²SCAN+rVV10": 4.41, "RPBE": 4.12, "PBEsol": 4.47}, "binding per atom, against free atoms": {"r²SCAN+rVV10": 3.55, "RPBE": 2.93, "PBEsol": 4.32}}, "agreement_on_the_sign": {"heaped less flat, for the whole cluster (positive if flat is lower)": "all 3 methods agree", "binding per atom, against lone adatoms": "all 3 methods agree"}, "structures_in_r²SCAN+rVV10": {"surface_cell_ang": [[11.53, 0.0], [5.77, 9.99]], "flat": {"shape": "a line", "raised_atoms": 0, "distances_between_neighbours_ang": [2.16], "each_atom's_nearest_in_the_slab_ang": ["Ag 2.75, Ag 2.75, Ag 2.82", "Ag 2.71, Ag 2.74, Ag 2.96"], "heights_over_the_clean_slab's_highest_atom_but_H_ang": [2.14, 2.12], "largest_move_of_a_slab_atom_but_H_ang": 0.22, "bader_charge_e": 0.26, "atoms'_Hirshfeld_moments_muB": [-1.8, 2.2], "moment_of_the_cell_muB": 0.5, "work_function_eV": 4.26, "binding_within_the_cluster_lifted_off_and_frozen_eV": 2.99, "binding_of_that_frozen_cluster_to_the_slab_eV": 4.12, "distance_to_its_periodic_image_ang": 9.4, "atoms_from_its_middle_ang": ["Re 1.07 -0.14 0.01", "Re -1.07 0.14 -0.01"], "nearest_slab_atoms_ang": ["Ag -1.61 1.70 -2.16", "Ag -0.13 -1.04 -2.29", "Ag 1.31 1.66 -2.05", "Ag 2.76 -0.91 -2.11", "Ag -2.97 -0.87 -2.03"]}, "heaped": {"shape": "a line", "raised_atoms": 1, "distances_between_neighbours_ang": [2.11], "each_atom's_nearest_in_the_slab_ang": ["Ag 4.27", "Ag 2.63, Ag 2.63, Ag 2.85"], "heights_over_the_clean_slab's_highest_atom_but_H_ang": [3.98, 1.91], "largest_move_of_a_slab_atom_but_H_ang": 0.25, "bader_charge_e": 0.24, "atoms'_Hirshfeld_moments_muB": [2.4, -1.1], "moment_of_the_cell_muB": 1.2, "work_function_eV": 4.09, "binding_within_the_cluster_lifted_off_and_frozen_eV": 3.12, "binding_of_that_frozen_cluster_to_the_slab_eV": 2.88, "distance_to_its_periodic_image_ang": 11.4, "atoms_from_its_middle_ang": ["Re -0.17 0.09 1.04", "Re 0.17 -0.09 -1.04"], "nearest_slab_atoms_ang": ["Ag -0.48 -1.62 -3.08", "Ag 1.17 1.23 -3.08", "Ag -1.76 1.02 -2.82", "Ag 2.38 -1.37 -2.81"]}}, "lone_adatom": {"binding_against_the_free_atom_eV": {"r²SCAN+rVV10": 2.22, "RPBE": 1.44, "PBEsol": 2.47}, "in_r²SCAN+rVV10": {"each_atom's_nearest_in_the_slab_ang": ["Ag 2.71, Ag 2.72, Ag 2.72"], "heights_over_the_clean_slab's_highest_atom_but_H_ang": [2.08], "largest_move_of_a_slab_atom_but_H_ang": 0.07, "bader_charge_e": 0.22, "atoms'_Hirshfeld_moments_muB": [4.4], "moment_of_the_cell_muB": 4.7, "work_function_eV": 4.19}}, "free_atom's_unpaired_electrons": {"r²SCAN+rVV10": 5.0, "RPBE": 5.0, "PBEsol": 5.0}, "bulk_metal_cohesive_energy_eV": {"r²SCAN+rVV10": 7.96, "RPBE": 7.04, "PBEsol": 8.79}, "clean_slab_in_r²SCAN+rVV10": {"work_function_eV": 4.53}, "run_times": ["search for a cluster's structures on the learned potential PET-MAD-S v1.6.0, 2 runs (65 to 66 atoms): 143 to 309 s each on 8 vCPUs (AMD EPYC, Intel Xeon).", "search for a cluster's structures on the learned potential PET-OMat-S v1.0.0, 2 runs (65 to 66 atoms): 75 to 210 s each on 8 vCPUs (AMD EPYC, Intel Xeon).", "r²SCAN+rVV10 points of a first look at a cluster (first steps chosen on PET-MAD-S v1.6.0, corrected to them), in the DFT code, 6 runs (65 to 66 atoms): 21 to 39 s each on one H100.", "r²SCAN+rVV10 points of a first look at a cluster (first steps chosen on PET-OMat-S v1.0.0, corrected to them), in the DFT code, 6 runs (65 to 66 atoms): 18 to 22 s each on one H100.", "r²SCAN+rVV10 points that relax a cluster (first steps chosen on PET-MAD-S v1.6.0, corrected to them), in the DFT code (66 atoms): 21 s on one H100.", "r²SCAN+rVV10 points that relax a cluster (first steps chosen on PET-OMat-S v1.0.0, corrected to them), in the DFT code (66 atoms): 31 s on one H100.", "r²SCAN+rVV10 points that relax a cluster, with the search for lower states (first steps chosen on PET-MAD-S v1.6.0, corrected to them), in the DFT code, 2 runs (66 atoms): 42 to 77 s each on one H100.", "RPBE points that relax a cluster, with the search for lower states (first steps chosen on PET-MAD-S v1.6.0, corrected to them), in the DFT code, 2 runs (66 atoms): 36 to 42 s each on one H100.", "PBEsol points that relax a cluster, with the search for lower states (first steps chosen on PET-MAD-S v1.6.0, corrected to them), in the DFT code, 2 runs (66 atoms): 35 to 45 s each on one H100.", "r²SCAN+rVV10 single points of a cluster lifted off its slab, with the search for lower states, in the DFT code, 2 runs (2 atoms): 14 to 15 s each on one H100.", "r²SCAN+rVV10 relaxation of a bulk metal in the DFT code, 2 runs (1 to 2 atoms): 8 to 15 s each on 8 vCPUs (AMD EPYC).", "r²SCAN+rVV10 relaxation of a clean slab (64 atoms): 332 s on 16 vCPUs (AMD EPYC).", "test of whether clusters break a slab's bonds, on the learned potential PET-MAD-S v1.6.0 (68 atoms): 188 s on 4 vCPUs (AMD EPYC).", "test of whether clusters break a slab's bonds, on the learned potential PET-OMat-S v1.0.0 (68 atoms): 65 s on 4 vCPUs (Intel Xeon).", "r²SCAN+rVV10 points that relax a cluster, with the search for lower states (first steps chosen on PET-OMat-S v1.0.0, corrected to them), in the DFT code, 2 runs (65 atoms): 35 to 36 s each on one H100.", "RPBE relaxation of a bulk metal in the DFT code, 2 runs (1 to 2 atoms): 8 s each on 8 vCPUs (AMD EPYC).", "RPBE relaxation of a clean slab, 2 runs (64 atoms): 20 to 197 s each on 16 vCPUs (AMD EPYC).", "RPBE points that relax a cluster, with the search for lower states (first steps chosen on PET-OMat-S v1.0.0, corrected to them), in the DFT code (65 atoms): 26 s on one H100.", "PBEsol relaxation of a bulk metal in the DFT code, 2 runs (1 to 2 atoms): 8 to 9 s each on 8 vCPUs (AMD EPYC).", "PBEsol relaxation of a clean slab, 2 runs (64 atoms): 19 to 202 s each on 16 vCPUs (AMD EPYC).", "PBEsol points that relax a cluster, with the search for lower states (first steps chosen on PET-OMat-S v1.0.0, corrected to them), in the DFT code (65 atoms): 25 s on one H100.", "r²SCAN+rVV10 single point of a clean slab, with the search for lower states, in the DFT code (64 atoms): 331 s on 16 vCPUs (AMD EPYC).", "r²SCAN+rVV10 states of a free atom in the DFT code (1 atoms): 34 s on 8 vCPUs (AMD EPYC).", "RPBE single point of a clean slab, with the search for lower states, in the DFT code (64 atoms): 211 s on 16 vCPUs (AMD EPYC).", "RPBE states of a free atom in the DFT code (1 atoms): 10 s on 8 vCPUs (AMD EPYC).", "PBEsol single point of a clean slab, with the search for lower states, in the DFT code (64 atoms): 175 s on 16 vCPUs (AMD EPYC).", "PBEsol states of a free atom in the DFT code (1 atoms): 11 s on 8 vCPUs (AMD EPYC)."]}